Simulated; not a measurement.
{"reaction": "Rh(acac)3 + AlH3 → RhH(acac)2 + AlH2(acac)", "what": "Exchange of ligands in the gas: acac on Rh changes places with H on the Al of AlH3.", "abbreviations": {"acac": "acetylacetonate, C5H7O2"}, "about": "One reaction of two uncharged molecules in the gas. The first is a precursor for atomic layer or chemical vapour deposition, a fragment of one or the product of its earlier exchanges, and the other a co-reactant, etchant, by-product or radical that it may meet. Such reactions run where doses overlap, and are only analogues of those on a surface. The reaction was listed by rule, so the same pair may react faster in another way, and its molecules may never have been made. Each is taken as a monomer, though some, such as BH3 and many of Al's, dimerise. Formulas show which atoms are joined, and no multiple bonds.", "method": {"program": "PySCF 2.15.1, in Gaussian basis sets with density fitting. Elements beyond Kr have scalar-relativistic core potentials, and lighter ones no relativity.", "search": "The learned potential OrbMol-v2 searched each molecule's shapes, conformers and spins. It sought the path from random guesses with the bonds half made, and by drawing the free molecules together, and followed each saddle down on both sides. Isomers of one complex are taken to interconvert freely.", "structures": "The lowest few forms of each molecule and the lowest path's saddles were relaxed in ωB97X-D3(BJ), in def2-TZVP with def2-SVP on C and H. So were that path's intermediates, and the reactants' complex and the deepest one where the potential binds them by over 34 kJ/mol, in one whole spin. That functional also gave the harmonic vibrations (by finite differences), the dipoles, the Mayer bond orders and the Hirshfeld charges, whose free atoms are spherical, spin-restricted Hartree–Fock ones.", "energies": "Single points on those structures in def2-TZVPD, with no counterpoise correction. ωB97M-V is the main method, and each molecule has the spin that is lowest in it. Open shells are unrestricted, and so is a singlet saddle, pair's complex or molecule with a partly filled d shell, where ωB97X-D3(BJ) finds that lower. Those states were tested for stability only in that functional, from which the others start. The d⁰ molecules of Cr, Ru and Os were tested too, unless a doubt says otherwise, but are taken as open shells only where all four functionals prefer that by 8 kJ/mol or more, since exact exchange favours it. Other singlet molecules are restricted and untested. r²SCAN has no exact exchange, and usually puts barriers too low. Spin–orbit coupling is left out, but for the levels of free O, OH and halogen atoms, which are from separate first-order PBE0 runs in our DFT code.", "thermal_terms": "Ideal gases at 1 bar, of rigid rotors with unscaled harmonic vibrations, each in one conformer. The entropy of modes under about 100 cm⁻¹ is damped by Grimme's formula. All the methods share these terms.", "rates": "Transition-state theory from the free reactants over each saddle, with Eckart's tunnelling. That is in series with their meeting, as hard spheres 5 Å across, and with the products' parting, by detailed balance with such a meeting (or for a single product, with its falling apart at kT/h). They're forward rates, in the limit of high pressure, with any complex in a steady state. An error of 10 kJ/mol changes one eightfold at 300 °C. The shared entropies' error can be tenfold too, and isn't in the spread."}, "known_errors": ["Against measurements on small molecules, ωB97M-V missed three of our five marks. Its reaction enthalpies are off by 7 kJ/mol on average (8%) in 27 cases with no transition metal, which passed, and by 20 (24%) in 14 with one, which missed. Its 16 rates of abstraction are off threefold on average, which passed. Its 12 other rates are off twentyfold, and their changes between like cases by 106%, which missed. The worst are its only two of transition metals: Ti(NMe2)4 with NH3 is ten million times too slow, for no known reason, and Fe(CO)4 with H2, which changes spin, 20,000 times too fast. Its 20 activation energies are off by 7 kJ/mol (42%), which missed. In that order CCSD(T), which lacks that Ti case, is off by 6%, 16%, elevenfold, eightfold and 21%. Four more cases have no calculated rate. Nearly all the rates are of silanes and germanes, and none is of Mo, W, Ru, Rh or Ir, nor of an exchange between centres, a silylation, an addition to an oxo or a transfer of O.", "In 47 random cases with a rate, most of them small, a separate search from other random starts gave one over ten times higher in 1 (2%), by 300,000 times, and over ten times lower in 2.", "DFT refines only the potential's lowest saddle for a stage, unless that fails. "], "molecules": {"Rh(acac)3": {"spin": "singlet", "reacting_bonds": ["Rh–O 2.00 Å, order 0.56; summed over that group's 2 donor atoms, 1.11"], "charges_e": ["Rh +0.56"], "dipole_D": 0.01, "symmetry_number": 6}, "AlH3": {"spin": "singlet", "reacting_bonds": ["Al–H 1.59 Å, order 0.95"], "charges_e": ["Al +0.49"], "dipole_D": 0.0, "symmetry_number": 6}, "RhH(acac)2": {"spin": "singlet", "reacting_bonds": ["Rh–H 1.49 Å, order 0.98"], "charges_e": ["Rh +0.45"], "dipole_D": 0.28, "symmetry_number": 2}, "AlH2(acac)": {"spin": "singlet", "reacting_bonds": ["Al–O 1.84 Å, order 0.69; summed over that group's 2 donor atoms, 1.38"], "charges_e": ["Al +0.41"], "dipole_D": 5.37, "symmetry_number": 2}}, "reaction_enthalpy_at_298_K_kJ_mol": {"ωB97M-V": -194.4, "PW6B95-D3(BJ)": -202.5, "PBE0-D3(BJ)": -197.9, "r²SCAN-D4": -182.4, "range": "20.1 kJ/mol, 10% of their mean size", "signs": "agree"}, "of_which_zero_point_kJ_mol": 8.6, "reaction_entropy_at_298_K_J_mol_K": 44.4, "ωB97M-V_reaction_free_energy_at_1_bar_kJ_mol": {"100 °C": -211.7, "200 °C": -217.2, "300 °C": -222.8, "400 °C": -228.6}, "paths": [{"whole_spin": "singlet", "tries": 280, "path": "The lowest found. A lower one may exist.", "stages": [{"saddle_between": "the reactants' complex and the products' complex, by descents on the potential, whose saddle is like this one", "imaginary_mode_cm-1": "304i", "enthalpy_over_the_free_reactants_at_298_K_kJ_mol": {"ωB97M-V": 34.2, "PW6B95-D3(BJ)": 27.1, "PBE0-D3(BJ)": 33.6, "r²SCAN-D4": 30.6, "range": "7.1 kJ/mol, 23% of their mean size", "signs": "agree"}, "of_which_zero_point_kJ_mol": 6.4, "entropy_at_298_K_J_mol_K": -141.7, "parting": ["Rh–O 1.96 Å, order 0.59; summed over that group's 2 donor atoms, 0.88", "Al–H 1.62 Å, order 0.74"], "forming": ["Rh–H 2.21 Å, order 0.26", "Al–O 1.89 Å, order 0.48"], "other_bonds_between_the_two": ["Rh–Al 3.02 Å, order 0.19"], "charge_on_the_first_reactants_atoms_e": 0.25, "structure_Å": "Rh 0.00 0.00 0.00; C 3.65 1.87 1.06; H 4.52 1.29 0.70; H 3.87 2.94 0.93; H 3.47 1.64 2.12; C 2.44 1.48 0.24; O 1.58 0.80 0.85; C 2.40 1.90 -1.12; H 3.26 2.48 -1.47; C 1.38 1.71 -2.02; C 1.42 2.27 -3.41; H 1.32 1.45 -4.13; H 0.54 2.93 -3.55; H 2.34 2.84 -3.60; O 0.30 1.04 -1.74; C -2.81 2.61 1.84; H -3.47 2.49 2.71; H -2.20 3.52 1.96; H -3.42 2.74 0.93; C -1.90 1.42 1.65; O -1.11 1.53 0.65; C -1.96 0.34 2.54; H -2.70 0.39 3.33; C -1.08 -0.76 2.54; C -1.20 -1.80 3.62; H -1.85 -1.48 4.44; H -1.61 -2.72 3.16; H -0.20 -2.04 4.01; O -0.17 -1.00 1.69; C -2.40 -3.97 -1.29; H -1.99 -4.98 -1.16; H -2.73 -3.87 -2.34; H -3.26 -3.82 -0.62; C -1.34 -2.92 -1.00; O -1.59 -2.03 -0.18; C -0.09 -3.05 -1.72; H -0.04 -3.88 -2.44; C 1.07 -2.34 -1.52; C 2.32 -2.74 -2.27; H 2.66 -1.90 -2.89; H 3.12 -2.96 -1.55; H 2.16 -3.62 -2.91; O 1.29 -1.33 -0.74; Al -1.37 0.74 -2.58; H -1.06 -0.08 -3.92; H -2.06 2.17 -2.75; H -1.80 -0.12 -1.28"}], "lowest_complexes_found": [{"what": "the products' complex", "enthalpy_over_the_free_reactants_at_298_K_kJ_mol": {"ωB97M-V": -234.7, "PW6B95-D3(BJ)": -242.6, "PBE0-D3(BJ)": -233.5, "r²SCAN-D4": -216.7, "range": "25.9 kJ/mol, 11% of their mean size", "signs": "agree"}, "entropy_at_298_K_J_mol_K": -131.8, "parting": ["Rh–O 3.81 Å, order 0.00", "Al–H 2.98 Å, order 0.00"], "forming": ["Rh–H 1.48 Å, order 0.96", "Al–O 1.83 Å, order 0.71; summed over that group's 2 donor atoms, 1.41"], "charge_on_the_first_reactants_atoms_e": -0.01}, {"what": "the reactants' complex", "enthalpy_over_the_free_reactants_at_298_K_kJ_mol": {"ωB97M-V": -95.7, "PW6B95-D3(BJ)": -97.0, "PBE0-D3(BJ)": -92.2, "r²SCAN-D4": -92.5, "range": "4.8 kJ/mol, 5% of their mean size", "signs": "agree"}, "entropy_at_298_K_J_mol_K": -147.3, "parting": ["Rh–O 2.01 Å, order 0.51; summed over that group's 2 donor atoms, 0.84", "Al–H 1.59 Å, order 0.95"], "forming": ["Rh–H 3.52 Å, order 0.00", "Al–O 1.98 Å, order 0.43"], "charge_on_the_first_reactants_atoms_e": 0.35}]}], "rates": {"°C": [100, 200, 300, 400], "log10_rate_constant_cm3_per_molecule_and_s": {"ωB97M-V": [-18.6, -17.4, -16.6, -16.0], "PW6B95-D3(BJ)": [-17.6, -16.6, -15.9, -15.4], "PBE0-D3(BJ)": [-18.5, -17.3, -16.5, -15.9], "r²SCAN-D4": [-18.1, -17.0, -16.2, -15.7], "range": [1.0, 0.8, 0.7, 0.6]}, "ωB97M-V_log10_chance_per_collision": [-9.2, -8.1, -7.3, -6.7], "ωB97M-V_limited_at_300_°C_by": "a saddle", "ωB97M-V_tunnelling_factor_at_the_highest_saddle": [1.1, 1.0, 1.0, 1.0]}, "run_times": ["search over shapes, conformers and spins, with the learned potential OrbMol-v2, 2 runs (30 to 43 atoms): 114 to 277 s each on 16 vCPUs (AMD EPYC).", "ωB97X-D3(BJ) relaxations and vibrations, and single points in four functionals, in PySCF (43 atoms): 12,859 s on 32 vCPUs (AMD EPYC).", "search over shapes, conformers and spins, with the learned potential OrbMol-v2, 2 runs (4 to 17 atoms): 13 to 36 s each on 4 vCPUs (Intel Xeon).", "ωB97X-D3(BJ) relaxations and vibrations, and single points in four functionals, in PySCF (4 atoms): 15 s on 4 vCPUs (AMD EPYC).", "ωB97X-D3(BJ) relaxations and vibrations, and single points in four functionals, in PySCF (30 atoms): 5,244 s on 16 vCPUs (AMD EPYC).", "ωB97X-D3(BJ) relaxations and vibrations, and single points in four functionals, in PySCF (17 atoms): 460 s on 8 vCPUs (AMD EPYC).", "search for a reaction's path, with the learned potential OrbMol-v2 (47 atoms): 5,372 s on 16 vCPUs (AMD EPYC).", "ωB97X-D3(BJ) saddle search and vibrations, and single points in four functionals, in PySCF (47 atoms): 17,316 s on 32 vCPUs (AMD EPYC).", "ωB97X-D3(BJ) relaxation of a complex, its vibrations, and single points in four functionals, in PySCF, 2 runs (47 atoms): 19,454 to 20,403 s each on 32 vCPUs (AMD EPYC).", "search for a reaction's path, with the learned potential OrbMol-v2 (47 atoms): 5,328 s on 32 vCPUs (AMD EPYC)."]}